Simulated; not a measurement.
{"material": "Fm-3m CoSi₂(111) on Pnma SnSe(100)", "family": "metals on semiconductors and insulators", "design": {"substrate": "SnSe", "film": "CoSi2", "fit": 1}, "method": "One abrupt interface between two stoichiometric slabs in vacuum, at 0 K, with the film strained to the substrate. Indices are on the axes of each space group's standard setting. Each crystal was relaxed beforehand in r²SCAN+rVV10 in VASP. The learned potential PET-MAD ranked its faces and endings, and with D3 chose the arrangement, and but for magnetic metals and some other magnets set the film's thinning and inner displacements and each slab's far face, which DFT holds as they are. r²SCAN+rVV10 in our DFT code (PAW, 480 eV, dipole correction) relaxed up to 6 Å on each side of the interface, and the same atoms of each slab alone, for up to three pairs of endings. The values are those of the pair with the highest work of separation less the cost of its two cuts, which is the potential's less what the bare slabs gain in DFT. Band edges are those of the unstrained bulk crystals in HSE06, plus any spin–orbit shift from r²SCAN in VASP, lined up by the atoms' potentials in each slab's middle, and followed to the interface along any field there.", "check_against_measurements": {"summary": "The barriers were compared with published measurements on 249 pairs, whatever face was measured and with a pair's two barriers related by its measured gap, and were 0.45 eV off for electrons and 0.53 for holes (root mean square), with the largest misses on wide gaps. Their differences between two substrates under one metal beat predicting none, though for electrons only narrowly without the gaps of over 5 eV, but those between two metals on one substrate didn't: they were 0.44 eV off against 0.38, though 70% of those measured at 0.2 eV or more had the right sign. The works were compared with those of 62 pairs, mostly from liquid drops on ceramics or glass and then raised by 28% (the median by which the solid metals' calculated surface energies exceed their liquids' measured surface tensions), and were 0.76 J/m² too high on average, most of all on nitrides, SiC and diamond, and their differences were worse than predicting none (1.04 against 0.54 J/m²). The dipole is unchecked. Where two metals' barriers were calculated to differ by 0.65 eV or more, the measured difference was typically a third of that, so a ranking of metals is the calculation's, and may not hold in real contacts. The 25 electron barriers that were calculated at 0.6 eV or less, with 1.5 eV or more for holes, were 0.5 eV too low on average. About a fifth of the library was added after this comparison: most of its magnets, ordered alloys and semimetals, every crystal of over 24 atoms, and those with Pr, Nd or a noble gas. Eleven electron barriers with those metals, seven of them Cr's, were then 0.77 eV off, or 0.43 without Cr on BN, which was 2.2 eV too low. Three more were stopped unfinished.", "properties": {"electron barrier": {"bar": "missed, with an error in a change of substrate of 0.63 eV, against a bar of 0.40 and 1.31 for predicting no change", "least_change_taken_as_resolved": "0.65 eV"}, "hole barrier": {"bar": "missed, with an error in a change of substrate of 0.80 eV, against a bar of 0.40 and 1.71 for predicting no change", "least_change_taken_as_resolved": "0.8 eV"}}, "failed": {"a barrier's change between two metals on one substrate": "an error of 0.44 eV, against a bar of 0.40 and 0.38 for predicting no change", "work of separation": "an error in a change of 1.04 J/m², against a bar of 0.45 and 0.54 for predicting no change"}}, "known_limit": "Against measurements of liquid metals on crystals with a gap, this method's works of separation did worse than predicting no change. They are those of ideal, clean faces, and can be many times the measured ones, above all on diamond, SiC and nitrides.", "warnings": ["Nothing tests how far the two crystals would react in time, or whether this interface could be grown. Other faces, endings or oxygen contents can give very different values."], "substrate": {"formula": "SnSe", "space_group": "Pnma", "lattice_lengths_A": [11.486, 4.112, 4.608], "face": "(100)", "cells_in_the_ending": 1, "outer_planes_before_relaxing": "Sn, Se at 0.3 Å, Se at 2.7 Å", "on_the_relaxed_bare_face": "each element's outermost atom lies at a depth of 0.0 Å for Sn and 0.3 Å for Se", "hse06_gap_eV": 0.98, "r2scan_rvv10_gap_without_spin_orbit_coupling_eV": 0.84, "spin_orbit_coupling_included": true, "bare_ionisation_energy_eV": 4.73, "bare_electron_affinity_eV": 3.75}, "film": {"formula": "CoSi2", "space_group": "Fm-3m", "lattice_lengths_A": [5.308, 5.308, 5.308], "face": "(111)", "cells_in_the_ending": 1, "outer_planes_before_relaxing": "Si, Co at 0.8 Å, Si at 1.5 Å", "on_the_relaxed_bare_face": "each element's outermost atom lies at a depth of 0.0 Å for Si and 0.7 Å for Co", "note": "The lattice lengths are the unstrained crystal's, and the bare levels the strained film's.", "bare_work_function_eV": 5.23}, "fit": "11 cells of CoSi₂(111) on 7 of SnSe(100), with [21-3] along [012], in 132.6 Å² and 244 atoms; the film is strained by +1.7% and −2.8% in the plane and +0.7% along its normal", "values": {"electron_barrier_eV": 0.66, "hole_barrier_eV": 0.32, "work_of_separation_J_per_m2": 0.68, "shortest_distance_across_A": 2.63, "interface_dipole_eV": 0.82}, "standard_errors": {}, "definitions": {"electron_barrier_eV": "The substrate's conduction edge less the Fermi level.", "hole_barrier_eV": "The Fermi level less the substrate's valence edge.", "work_of_separation_J_per_m2": "The energy to part the interface into two relaxed slabs, with the film still strained.", "shortest_distance_across_A": "The shortest distance between an atom of the substrate and one of the film.", "interface_dipole_eV": "How far joining raises the film's levels against the substrate's, from where a common vacuum level puts them."}, "search": ["the learned potential PET-MAD, with D3's dispersion, relaxed 32 placings, and has a work of separation of 0.57 J/m² for this one", "SnSe ends, before relaxing and in one cell of its face, in Sn, Se at 0.3 Å, Se at 2.7 Å", "CoSi₂ ends, before relaxing and in one cell of its face, in Si, Co at 0.8 Å, Si at 1.5 Å"], "other_endings": [], "bonding": "shortest distance across 2.63 Å (Co–Sn, the film's atom first); contacts within 1.17 times their covalent radii and 0.7 Å of both atoms' shortest: Co–Sn 1.5 per nm² at 2.63–2.99 Å, Si–Sn 2.3 per nm² at 2.72–2.90 Å", "structure": {"cell_A": [[4.112, 9.216, 0.0], [-12.337, 4.608, 0.0], [0.0, 0.0, 48.0]], "symbols": "Sn Se Se Sn Sn Se Se Sn Sn Se Se Sn Sn Se Se Sn Sn Se Se Sn Sn Se Se Sn Sn Se Se Sn Sn Se Se Sn Sn Se Se Sn Sn Se Se Sn Sn Se Se Sn Sn Se Se Sn Sn Se Se Sn Sn Se Se Sn Sn Se Se Sn Sn Se Se Sn Sn Se Se Sn Sn Se Se Sn Sn Se Se Sn Sn Se Se Sn Sn Se Se Sn Sn Se Se Sn Sn Se Se Sn Sn Se Se Sn Sn Se Se Sn Sn Se Se Sn Sn Se Se Sn Sn Se Se Sn Si Co Si Si Co Si Si Co Si Si Co Si Si Co Si Si Co Si Si Co Si Si Co Si Si Co Si Si Co Si Si Co Si Si Co Si Si Co Si Si Co Si Si Co Si Si Co Si Si Co Si Si Co Si Si Co Si Si Co Si Si Co Si Si Co Si Si Co Si Si Co Si Si Co Si Si Co Si Si Co Si Si Co Si Si Co Si Si Co Si Si Co Si Si Co Si Si Co Si Si Co Si Si Co Si Si Co Si Si Co Si Si Co Si Si Co Si Si Co Si Si Co Si Si Co Si Si Co Si Si Co Si", "substrate_atoms": 112, "positions_from_the_learned_potential_A": [[-5.16, 8.73, 7.22], [-7.21, 6.88, 7.53], [-5.16, 9.18, 9.92], [-7.21, 6.42, 10.23], [-5.14, 7.48, 12.99], [-7.2, 4.7, 13.32], [-5.14, 7.0, 15.71], [-7.2, 5.17, 16.05], [-5.14, 8.65, 18.73], [-7.2, 6.82, 19.06], [-5.14, 9.13, 21.45], [-7.2, 6.35, 21.79], [-5.06, 7.51, 24.56], [-7.17, 4.74, 24.75], [-5.1, 7.1, 27.33], [-7.14, 5.15, 27.56], [-9.27, 4.13, 7.22], [-7.21, 11.49, 7.53], [-9.27, 4.58, 9.92], [-7.21, 11.03, 10.23], [-5.14, 12.08, 12.99], [-7.2, 9.3, 13.32], [-5.14, 11.61, 15.71], [-7.2, 9.78, 16.05], [-9.25, 4.04, 18.73], [-7.2, 11.43, 19.06], [-9.25, 4.52, 21.45], [-7.2, 10.96, 21.79], [-5.04, 12.07, 24.53], [-7.17, 9.33, 24.86], [-5.03, 11.71, 27.28], [-7.15, 10.0, 27.52], [-1.04, 8.73, 7.22], [-3.1, 6.88, 7.53], [-1.05, 9.18, 9.92], [-3.1, 6.42, 10.23], [-1.03, 7.48, 12.99], [-3.08, 4.7, 13.32], [-1.03, 7.0, 15.71], [-3.08, 5.17, 16.05], [-1.03, 8.65, 18.73], [-3.08, 6.82, 19.06], [-1.03, 9.13, 21.45], [-3.08, 6.35, 21.79], [-1.07, 7.51, 24.5], [-3.09, 4.71, 24.81], [-1.06, 7.11, 27.24], [-3.09, 5.27, 27.79], [-5.16, 4.13, 7.22], [-3.1, 11.49, 7.53], [-5.16, 4.58, 9.92], [-3.1, 11.03, 10.23], [-5.14, 2.87, 12.99], [-3.08, 9.3, 13.32], [-5.14, 2.39, 15.71], [-3.08, 9.78, 16.05], [-5.14, 4.04, 18.73], [-3.08, 11.43, 19.06], [-5.14, 4.52, 21.45], [-3.08, 10.96, 21.79], [-5.12, 2.88, 24.52], [-3.08, 9.34, 24.78], [-5.16, 2.48, 27.26], [-2.98, 9.74, 27.82], [-9.27, 8.73, 7.22], [1.01, 2.27, 7.53], [-9.27, 9.18, 9.92], [-11.33, 6.42, 10.23], [-9.25, 7.48, 12.99], [-11.31, 4.7, 13.32], [-9.25, 7.0, 15.71], [-11.31, 5.17, 16.05], [-9.25, 8.65, 18.73], [-11.31, 6.82, 19.06], [-9.25, 9.13, 21.45], [-11.31, 6.35, 21.79], [-9.24, 7.48, 24.53], [-11.26, 4.7, 24.82], [-9.24, 7.05, 27.22], [-11.26, 5.2, 27.51], [3.07, 8.73, 7.22], [1.01, 6.88, 7.53], [3.07, 9.18, 9.92], [1.01, 6.42, 10.23], [3.08, 7.48, 12.99], [1.03, 4.7, 13.32], [3.08, 7.0, 15.71], [1.03, 5.17, 16.05], [3.08, 8.65, 18.73], [1.03, 6.82, 19.06], [3.08, 9.13, 21.45], [1.03, 6.35, 21.79], [3.06, 7.54, 24.5], [1.03, 4.71, 24.79], [3.09, 7.12, 27.25], [1.01, 5.2, 27.52], [-1.04, 4.13, 7.22], [-3.1, 2.27, 7.53], [-1.05, 4.58, 9.92], [-3.1, 1.81, 10.23], [-1.03, 2.87, 12.99], [1.03, 9.3, 13.32], [-1.03, 2.39, 15.71], [1.03, 9.78, 16.05], [-1.03, 4.04, 18.73], [-3.08, 2.22, 19.06], [-1.03, 4.52, 21.45], [-3.08, 1.74, 21.79], [-1.08, 2.9, 24.53], [1.01, 9.33, 24.82], [-0.99, 2.39, 27.32], [0.95, 9.81, 27.64], [-5.6, 5.8, 40.78], [-3.46, 5.68, 40.15], [-4.69, 3.89, 39.35], [-3.47, 5.67, 37.85], [-4.69, 3.88, 37.06], [-5.53, 5.87, 36.27], [-4.69, 3.87, 34.76], [-5.51, 5.85, 33.97], [-3.38, 5.77, 33.14], [-5.51, 5.86, 31.69], [-3.39, 5.74, 30.8], [-4.64, 3.92, 30.27], [-8.59, 7.9, 40.78], [-6.45, 7.78, 40.15], [-7.68, 5.98, 39.35], [-6.46, 7.77, 37.85], [-7.68, 5.98, 37.06], [-8.53, 7.96, 36.27], [-7.66, 5.99, 34.76], [-8.52, 7.97, 33.99], [-6.37, 7.84, 33.23], [-8.53, 7.98, 31.71], [-6.39, 7.84, 30.98], [-7.62, 6.08, 30.35], [0.75, 5.38, 40.78], [-9.44, 9.87, 40.15], [-10.67, 8.07, 39.35], [-9.45, 9.86, 37.85], [-10.67, 8.07, 37.06], [0.82, 5.45, 36.27], [-10.66, 8.08, 34.77], [0.82, 5.46, 34.01], [-9.37, 9.95, 33.21], [0.84, 5.46, 31.74], [-9.38, 9.94, 30.94], [-10.6, 8.17, 30.31], [-1.86, 11.25, 40.78], [-3.84, 1.91, 40.15], [-0.95, 9.33, 39.35], [-3.84, 1.9, 37.85], [-0.95, 9.33, 37.06], [-1.8, 11.31, 36.27], [-0.96, 9.34, 34.76], [-1.8, 11.3, 33.94], [-3.76, 2.0, 33.19], [-1.8, 11.3, 31.65], [-3.75, 1.97, 30.9], [-0.83, 9.38, 30.27], [-8.97, 4.13, 40.78], [-6.83, 4.01, 40.15], [-3.94, 11.43, 39.35], [-6.83, 4.0, 37.85], [-3.94, 11.42, 37.06], [-8.9, 4.19, 36.27], [-3.93, 11.43, 34.76], [-8.89, 4.2, 33.98], [-6.75, 4.08, 33.18], [-8.91, 4.2, 31.69], [-6.76, 4.07, 30.89], [-3.91, 11.55, 30.25], [0.38, 1.61, 40.78], [-9.82, 6.1, 40.15], [-11.04, 4.3, 39.35], [-9.82, 6.09, 37.85], [-11.05, 4.3, 37.06], [0.45, 1.68, 36.27], [-11.03, 4.31, 34.76], [0.45, 1.69, 33.99], [-9.74, 6.19, 33.21], [0.45, 1.68, 31.71], [-9.76, 6.18, 30.94], [-11.0, 4.39, 30.25], [-2.61, 3.71, 40.78], [-0.47, 3.59, 40.15], [-1.7, 1.79, 39.35], [-0.48, 3.58, 37.85], [-1.7, 1.79, 37.06], [-2.54, 3.77, 36.27], [-1.69, 1.81, 34.76], [-2.55, 3.8, 33.97], [-0.4, 3.67, 33.22], [-2.55, 3.79, 31.69], [-0.4, 3.67, 30.96], [-1.61, 1.88, 30.29], [-2.24, 7.48, 40.78], [-0.1, 7.36, 40.15], [-1.32, 5.56, 39.35], [-0.1, 7.35, 37.85], [-1.33, 5.56, 37.06], [-2.17, 7.54, 36.27], [-1.33, 5.59, 34.76], [-2.19, 7.57, 33.93], [-0.02, 7.44, 33.21], [-2.19, 7.57, 31.63], [-0.02, 7.42, 30.95], [-1.22, 5.63, 30.33], [-5.23, 9.57, 40.78], [-3.09, 9.45, 40.15], [-4.31, 7.66, 39.35], [-3.09, 9.44, 37.85], [-4.32, 7.65, 37.06], [-5.16, 9.64, 36.27], [-4.31, 7.65, 34.77], [-5.13, 9.64, 33.95], [-3.01, 9.54, 33.1], [-5.13, 9.65, 31.65], [-3.03, 9.52, 30.66], [-4.31, 7.69, 30.21], [-8.22, 11.67, 40.78], [-6.08, 11.55, 40.15], [-7.31, 9.75, 39.35], [-6.08, 11.54, 37.85], [-7.31, 9.75, 37.06], [-8.15, 11.73, 36.27], [-7.28, 9.76, 34.76], [-8.14, 11.74, 33.99], [-6.0, 11.62, 33.2], [-8.16, 11.75, 31.7], [-6.03, 11.63, 30.94], [-7.25, 9.8, 30.28], [1.13, 9.15, 40.78], [3.27, 9.03, 40.15], [2.04, 7.24, 39.35], [3.26, 9.03, 37.85], [2.04, 7.23, 37.06], [1.19, 9.22, 36.27], [2.05, 7.25, 34.77], [1.2, 9.24, 34.0], [3.34, 9.12, 33.21], [1.2, 9.22, 31.73], [3.32, 9.11, 30.94], [2.12, 7.32, 30.31]], "relaxed_positions_A": [[-5.16, 8.73, 7.22], [-7.21, 6.88, 7.53], [-5.16, 9.18, 9.92], [-7.21, 6.42, 10.23], [-5.14, 7.48, 12.99], [-7.2, 4.7, 13.32], [-5.14, 7.0, 15.71], [-7.2, 5.17, 16.05], [-5.14, 8.65, 18.73], [-7.2, 6.82, 19.06], [-5.14, 9.13, 21.45], [-7.2, 6.35, 21.79], [-5.02, 7.41, 24.66], [-7.16, 4.71, 24.72], [-5.14, 6.97, 27.39], [-7.18, 5.05, 27.55], [-9.27, 4.13, 7.22], [-7.21, 11.49, 7.53], [-9.27, 4.58, 9.92], [-7.21, 11.03, 10.23], [-5.14, 12.08, 12.99], [-7.2, 9.3, 13.32], [-5.14, 11.61, 15.71], [-7.2, 9.78, 16.05], [-9.25, 4.04, 18.73], [-7.2, 11.43, 19.06], [-9.25, 4.52, 21.45], [-7.2, 10.96, 21.79], [-5.05, 12.07, 24.46], [-7.11, 9.25, 24.86], [-5.06, 11.68, 27.24], [-7.18, 9.89, 27.48], [-1.04, 8.73, 7.22], [-3.1, 6.88, 7.53], [-1.05, 9.18, 9.92], [-3.1, 6.42, 10.23], [-1.03, 7.48, 12.99], [-3.08, 4.7, 13.32], [-1.03, 7.0, 15.71], [-3.08, 5.17, 16.05], [-1.03, 8.65, 18.73], [-3.08, 6.82, 19.06], [-1.03, 9.13, 21.45], [-3.08, 6.35, 21.79], [-1.01, 7.47, 24.61], [-3.11, 4.66, 24.8], [-0.98, 6.96, 27.3], [-3.06, 5.17, 27.8], [-5.16, 4.13, 7.22], [-3.1, 11.49, 7.53], [-5.16, 4.58, 9.92], [-3.1, 11.03, 10.23], [-5.14, 2.87, 12.99], [-3.08, 9.3, 13.32], [-5.14, 2.39, 15.71], [-3.08, 9.78, 16.05], [-5.14, 4.04, 18.73], [-3.08, 11.43, 19.06], [-5.14, 4.52, 21.45], [-3.08, 10.96, 21.79], [-5.12, 2.86, 24.45], [-3.04, 9.25, 25.21], [-5.12, 2.49, 27.22], [-2.96, 9.94, 27.88], [-9.27, 8.73, 7.22], [1.01, 2.27, 7.53], [-9.27, 9.18, 9.92], [-11.33, 6.42, 10.23], [-9.25, 7.48, 12.99], [-11.31, 4.7, 13.32], [-9.25, 7.0, 15.71], [-11.31, 5.17, 16.05], [-9.25, 8.65, 18.73], [-11.31, 6.82, 19.06], [-9.25, 9.13, 21.45], [-11.31, 6.35, 21.79], [-9.26, 7.47, 24.5], [-11.25, 4.66, 24.81], [-9.22, 7.06, 27.2], [-11.26, 5.23, 27.49], [3.07, 8.73, 7.22], [1.01, 6.88, 7.53], [3.07, 9.18, 9.92], [1.01, 6.42, 10.23], [3.08, 7.48, 12.99], [1.03, 4.7, 13.32], [3.08, 7.0, 15.71], [1.03, 5.17, 16.05], [3.08, 8.65, 18.73], [1.03, 6.82, 19.06], [3.08, 9.13, 21.45], [1.03, 6.35, 21.79], [3.04, 7.52, 24.5], [1.02, 4.69, 24.83], [3.11, 7.01, 27.24], [1.05, 5.04, 27.6], [-1.04, 4.13, 7.22], [-3.1, 2.27, 7.53], [-1.05, 4.58, 9.92], [-3.1, 1.81, 10.23], [-1.03, 2.87, 12.99], [1.03, 9.3, 13.32], [-1.03, 2.39, 15.71], [1.03, 9.78, 16.05], [-1.03, 4.04, 18.73], [-3.08, 2.22, 19.06], [-1.03, 4.52, 21.45], [-3.08, 1.74, 21.79], [-1.07, 2.88, 24.51], [1.02, 9.29, 24.94], [-0.98, 2.42, 27.33], [1.04, 9.75, 27.9], [-5.65, 5.81, 40.68], [-3.51, 5.69, 40.05], [-4.74, 3.89, 39.25], [-3.52, 5.68, 37.75], [-4.74, 3.89, 36.96], [-5.58, 5.87, 36.17], [-4.72, 3.86, 34.65], [-5.53, 5.85, 33.88], [-3.41, 5.76, 33.06], [-5.53, 5.85, 31.59], [-3.4, 5.73, 30.72], [-4.65, 3.91, 30.17], [-8.64, 7.9, 40.68], [-6.5, 7.78, 40.05], [-7.73, 5.99, 39.25], [-6.51, 7.78, 37.75], [-7.73, 5.98, 36.96], [-8.57, 7.97, 36.17], [-7.68, 5.99, 34.65], [-8.53, 7.98, 33.89], [-6.39, 7.84, 33.14], [-8.55, 7.99, 31.6], [-6.4, 7.83, 30.88], [-7.63, 6.06, 30.24], [0.71, 5.39, 40.68], [-9.49, 9.88, 40.05], [-10.72, 8.08, 39.25], [-9.5, 9.87, 37.75], [-10.72, 8.08, 36.96], [0.77, 5.46, 36.17], [-10.68, 8.09, 34.65], [0.8, 5.47, 33.9], [-9.39, 9.96, 33.13], [0.83, 5.47, 31.63], [-9.39, 9.97, 30.85], [-10.61, 8.2, 30.19], [-1.91, 11.26, 40.68], [-3.88, 1.92, 40.05], [-1.0, 9.34, 39.25], [-3.89, 1.91, 37.75], [-1.0, 9.34, 36.96], [-1.85, 11.32, 36.17], [-0.99, 9.33, 34.65], [-1.83, 11.28, 33.83], [-3.78, 1.99, 33.1], [-1.8, 11.29, 31.53], [-3.75, 1.97, 30.81], [-0.82, 9.39, 30.17], [-9.01, 4.13, 40.68], [-6.88, 4.01, 40.05], [-3.99, 11.43, 39.25], [-6.88, 4.01, 37.75], [-3.99, 11.43, 36.96], [-8.95, 4.2, 36.17], [-3.95, 11.43, 34.64], [-8.91, 4.21, 33.88], [-6.77, 4.07, 33.1], [-8.93, 4.22, 31.59], [-6.77, 4.06, 30.82], [-3.94, 11.56, 30.18], [0.33, 1.62, 40.68], [-9.87, 6.11, 40.05], [-11.09, 4.31, 39.25], [-9.87, 6.1, 37.75], [-11.1, 4.31, 36.96], [0.4, 1.69, 36.17], [-11.05, 4.32, 34.65], [0.43, 1.69, 33.89], [-9.77, 6.2, 33.12], [0.43, 1.69, 31.6], [-9.78, 6.2, 30.83], [-11.02, 4.38, 30.15], [-2.66, 3.72, 40.68], [-0.52, 3.59, 40.05], [-1.75, 1.8, 39.25], [-0.52, 3.59, 37.75], [-1.75, 1.8, 36.96], [-2.59, 3.78, 36.17], [-1.72, 1.81, 34.65], [-2.58, 3.8, 33.88], [-0.42, 3.68, 33.13], [-2.55, 3.77, 31.6], [-0.41, 3.68, 30.85], [-1.6, 1.9, 30.15], [-2.29, 7.49, 40.68], [-0.15, 7.36, 40.05], [-1.37, 5.57, 39.25], [-0.15, 7.36, 37.75], [-1.38, 5.57, 36.96], [-2.22, 7.55, 36.17], [-1.36, 5.6, 34.64], [-2.22, 7.57, 33.82], [-0.05, 7.45, 33.12], [-2.2, 7.56, 31.5], [-0.02, 7.43, 30.83], [-1.21, 5.64, 30.21], [-5.28, 9.58, 40.68], [-3.14, 9.46, 40.05], [-4.36, 7.66, 39.25], [-3.14, 9.45, 37.75], [-4.37, 7.66, 36.96], [-5.21, 9.64, 36.17], [-4.33, 7.65, 34.65], [-5.14, 9.64, 33.84], [-3.03, 9.53, 32.98], [-5.14, 9.63, 31.52], [-3.05, 9.5, 30.46], [-4.35, 7.65, 30.05], [-8.27, 11.67, 40.68], [-6.13, 11.55, 40.05], [-7.35, 9.76, 39.25], [-6.13, 11.55, 37.75], [-7.36, 9.76, 36.96], [-8.2, 11.74, 36.17], [-7.29, 9.77, 34.64], [-8.16, 11.75, 33.89], [-6.02, 11.63, 33.12], [-8.18, 11.76, 31.59], [-6.04, 11.62, 30.85], [-7.26, 9.79, 30.2], [1.08, 9.16, 40.68], [3.22, 9.04, 40.05], [1.99, 7.24, 39.25], [3.21, 9.03, 37.75], [1.99, 7.24, 36.96], [1.15, 9.23, 36.17], [2.03, 7.25, 34.65], [1.16, 9.23, 33.91], [3.32, 9.12, 33.12], [1.19, 9.22, 31.64], [3.29, 9.14, 30.83], [2.12, 7.34, 30.14]], "largest_force_eV_per_A": 0.07}, "run_times": ["structure search with the learned potential PET-MAD and D3 (244 atoms): 323 s on 16 vCPUs (Intel Xeon).", "r²SCAN+rVV10 potentials and edges of a bulk crystal in our DFT code (8 atoms): 18 s on 16 vCPUs (AMD EPYC).", "HSE06 band edges of a bulk crystal in our DFT code (8 atoms): 15 s on 16 vCPUs (AMD EPYC).", "r²SCAN+rVV10 relaxation of a slab in our DFT code, 3 runs (112 to 244 atoms): 120 to 2,486 s each on 16 vCPUs (AMD EPYC).", "r²SCAN+rVV10 single point of a slab in our DFT code (244 atoms): 1,207 s on 60 vCPUs (Intel Xeon).", "r²SCAN+rVV10 single point of a slab in our DFT code, 2 runs (112 to 132 atoms): 94 to 161 s each on 16 vCPUs (AMD EPYC)."]}